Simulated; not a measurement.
{"material": "R-3 ZnTiO₃(0001) on P-3m1 GeSb₄Te₇(0001)", "family": "junctions of semiconductors and insulators", "design": {"substrate": "GeSb4Te7", "film": "ZnTiO3", "fit": 1}, "method": "Our DFT code. r²SCAN+rVV10 with PAW at 480 eV and a dipole correction, on two stoichiometric slabs that meet at one interface, in vacuum. A metal's slab is about 12 Å thick, and another's about 18 to 22 Å, or less in the densest crystals. The learned potential PET-MAD, with D3, thins the strained film, relaxes each slab's far face, and searches the placings of a few stored endings. It moves a magnetic metal, and some other magnets, only as a whole, and those thin as a usual metal does. For up to three pairs of endings, DFT then relaxes up to 6 Å on each side of the interface, with the rest of the film rigid, and the same atoms of each slab alone. The values are those of the pair with the highest work of separation less the cost of its two cuts, which is the potential's less what the bare slabs gain in DFT. Band edges are the unstrained bulk crystals' in HSE06, plus spin–orbit shifts from r²SCAN in VASP where an element is as heavy as Cu (in a magnet, only with Se, Br, Te or I). They are lined up by the atoms' potentials in each slab's middle, and followed to the interface along any field there. Where a metal's carriers enter r²SCAN's own bands, they are read just behind the relaxed atoms. The crystals were relaxed once beforehand in VASP's r²SCAN+rVV10, and PET-MAD ranked their faces.", "check_against_measurements": {"summary": "The valence offsets were compared with published measurements on 103 pairs, whatever face was measured, and the conduction offsets on 40, many of them derived from measured gaps. They were 0.91 and 0.93 eV off (root mean square). Half of the valence offsets were within 0.38 eV, but 19 missed by over 1 eV, and the worst by 3.9 eV. Sorted afterwards, those with a face that is said to be made neutral by a partly filled plane, or with a warning of a field, did no better than predicting no change, and those with a gap of over 6 eV were about 1.2 eV off. The work and the dipole are unchecked. About a fifth of the library was added after this comparison: most of its magnets, ordered alloys and semimetals, every crystal of over 24 atoms, and those with Pr, Nd or a noble gas.", "properties": {"valence offset": {"bar": "missed, with a mean error in a change of 0.92 eV, against a bar of 0.35 and 1.76 for predicting no change", "least_change_taken_as_resolved": "0.95 eV"}, "conduction offset": {"bar": "missed, with a mean error in a change of 0.70 eV, against a bar of 0.35 and 1.42 for predicting no change", "least_change_taken_as_resolved": "0.95 eV"}}}, "known_limit": "Our DFT code often warns that a k-mesh, which is shifted off Γ, lacks the crystal's symmetry. For 107 bulk crystals with that warning, the HSE06 gaps were within 0.1 eV of VASP's. Its effect on the slabs is untested.", "no_result": "The band edges of bulk GeSb₄Te₇ couldn't be calculated, so no DFT was run on the interface. The electrons did not reach self-consistency.", "run_times": ["r²SCAN+rVV10 potentials and edges of a bulk crystal in our DFT code, 2 runs (10 to 12 atoms): 10 to 17 s each on 16 vCPUs (AMD EPYC).", "HSE06 band edges of a bulk crystal in our DFT code, 2 runs (10 to 12 atoms): 10 to 36 s each on 16 vCPUs (AMD EPYC).", "structure search with the learned potential PET-MAD and D3 (168 atoms): 355 s on 16 vCPUs (AMD EPYC)."]}